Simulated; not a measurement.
{"material": "Fm-3m Pd(100) on P-1 Nb₂Se₉(001)", "family": "metals on semiconductors and insulators", "design": {"substrate": "Nb2Se9", "film": "Pd", "fit": 1}, "method": "One abrupt interface between two stoichiometric slabs in vacuum, at 0 K, with the film strained to the substrate. Each crystal was relaxed beforehand in r²SCAN+rVV10 in VASP. The learned potential PET-MAD ranked its faces and endings, and with D3 chose the arrangement, and but for a ferromagnet set the film's thinning and inner displacements and each slab's far face, which DFT holds as they are. r²SCAN+rVV10 in our DFT code (PAW, 480 eV, dipole correction) relaxed up to 6 Å on each side of the interface, and the same atoms of each slab alone, for up to three pairs of endings. The values are those of the pair with the highest work of separation less what its two cuts cost in the potential. Band edges are those of the unstrained bulk crystals in HSE06, plus any spin–orbit shift from r²SCAN in VASP, lined up by the atoms' potentials in each slab's middle, and followed to the interface along any field there.", "check_against_measurements": {"summary": "The barriers were compared with published measurements on 249 pairs, whatever face was measured and with a pair's two barriers related by its measured gap, and were 0.45 eV off for electrons and 0.53 for holes (root mean square), with the largest misses on wide gaps. Their differences between two substrates under one metal beat predicting none, though for electrons only narrowly without the gaps of over 5 eV, but those between two metals on one substrate didn't: they were 0.44 eV off against 0.38, though 70% of those measured at 0.2 eV or more had the right sign. The works were compared with those of 62 pairs, mostly from liquid drops on ceramics or glass and then raised by 28% (the median by which the solid metals' calculated surface energies exceed their liquids' measured surface tensions), and were 0.76 J/m² too high on average, most of all on nitrides, SiC and diamond, and their differences were worse than predicting none (1.04 against 0.54 J/m²). The dipole is unchecked. Where two metals' barriers were calculated to differ by 0.65 eV or more, the measured difference was typically a third of that, so a ranking of metals is the calculation's, and may not hold in real contacts. The 25 electron barriers that were calculated at 0.6 eV or less, with 1.5 eV or more for holes, were 0.5 eV too low on average. About a fifth of the library was added after this comparison: most of its magnets, ordered alloys and semimetals, every crystal of over 24 atoms, and those with Pr, Nd or a noble gas. Eleven electron barriers with those metals, seven of them Cr's, were then 0.77 eV off, or 0.43 without Cr on BN, which was 2.2 eV too low. Three more were stopped unfinished.", "properties": {"electron barrier": {"bar": "missed, with an error in a change of substrate of 0.63 eV, against a bar of 0.40 and 1.31 for predicting no change", "least_change_taken_as_resolved": "0.65 eV"}, "hole barrier": {"bar": "missed, with an error in a change of substrate of 0.80 eV, against a bar of 0.40 and 1.71 for predicting no change", "least_change_taken_as_resolved": "0.8 eV"}}, "failed": {"a barrier's change between two metals on one substrate": "an error of 0.44 eV, against a bar of 0.40 and 0.38 for predicting no change", "work of separation": "an error in a change of 1.04 J/m², against a bar of 0.45 and 0.54 for predicting no change"}}, "warnings": ["Nothing tests whether the two crystals would react, or whether this interface could be grown. Other faces, endings or oxygen contents can give very different values."], "caution": "Some of these results are doubtful; see the notes after them.", "substrate": {"formula": "Nb2Se9", "space_group": "P-1", "lattice_lengths_A": [8.204, 8.385, 8.469], "face": "(001)", "cells_in_the_ending": 1, "outer_planes_before_relaxing": "Se₂, NbSe₂ at 2.3 Å", "hse06_gap_eV": 1.49, "spin_orbit_coupling_included": true, "bare_ionisation_energy_eV": 5.97, "bare_electron_affinity_eV": 4.48}, "film": {"formula": "Pd", "space_group": "Fm-3m", "lattice_lengths_A": [3.897, 3.897, 3.897], "face": "(100)", "cells_in_the_ending": 1, "outer_planes_before_relaxing": "Pd, Pd at 1.9 Å", "bare_work_function_eV": 5.16}, "fit": "9 cells of Pd(100) on 1 of Nb₂Se₉(001), with [01-1] along [100], in 68.7 Å² and 120 atoms; the film is strained by +2.6% and −1.9% in the plane and −0.2% along its normal", "values": {"electron_barrier_eV": 0.96, "hole_barrier_eV": 0.53, "work_of_separation_J_per_m2": 2.08, "shortest_distance_across_A": 2.37, "interface_dipole_eV": -0.28}, "standard_errors": {}, "definitions": {"electron_barrier_eV": "The substrate's conduction edge less the Fermi level.", "hole_barrier_eV": "The Fermi level less the substrate's valence edge.", "work_of_separation_J_per_m2": "The energy to part the interface into two relaxed slabs, with the film still strained.", "shortest_distance_across_A": "The shortest distance between an atom of the substrate and one of the film.", "interface_dipole_eV": "How far joining raises the film's levels against the substrate's, from where a common vacuum level puts them."}, "search": ["the learned potential PET-MAD, with D3's dispersion, relaxed 32 placings, and has a work of separation of 2.13 J/m² for this one", "Nb₂Se₉ ends, before relaxing and in one cell of its face, in Se₂, NbSe₂ at 2.3 Å"], "other_endings": [], "bonding": "shortest distance across 2.37 Å (Pd–Se, the film's atom first); contacts within 1.17 times their covalent radii and 0.7 Å of both atoms' shortest: Pd–Se 18.9 per nm² at 2.37–2.79 Å, Pd–Nb 4.4 per nm² at 2.62–3.15 Å", "structure": {"cell_A": [[8.204, 0.0, 0.0], [-0.328, 8.379, 0.0], [0.0, 0.0, 50.4]], "symbols": "Se Se Se Se Nb Se Se Se Nb Se Se Se Se Nb Se Se Se Se Se Nb Se Se Se Se Nb Se Se Se Se Se Nb Se Se Se Se Nb Se Se Se Se Se Nb Se Se Se Se Nb Se Se Se Se Se Nb Se Se Se Se Nb Se Se Se Nb Se Se Se Se Pd Pd Pd Pd Pd Pd Pd Pd Pd Pd Pd Pd Pd Pd Pd Pd Pd Pd Pd Pd Pd Pd Pd Pd Pd Pd Pd Pd Pd Pd Pd Pd Pd Pd Pd Pd Pd Pd Pd Pd Pd Pd Pd Pd Pd Pd Pd Pd Pd Pd Pd Pd Pd Pd", "substrate_atoms": 66, "positions_from_the_learned_potential_A": [[4.67, 4.09, 6.7], [6.63, 2.85, 6.74], [1.27, 1.84, 8.78], [4.17, 0.46, 8.62], [5.07, 2.66, 8.74], [2.61, 3.65, 9.46], [7.26, 2.11, 10.02], [1.62, 7.34, 10.95], [2.87, 1.46, 10.94], [5.16, 2.91, 11.29], [0.77, 2.37, 12.22], [3.61, 7.69, 12.09], [7.1, 7.56, 12.87], [1.73, 0.14, 13.28], [2.81, 2.48, 13.41], [6.26, 0.4, 14.51], [1.56, 6.19, 14.7], [5.1, 5.22, 14.73], [7.13, 4.11, 14.82], [7.18, 6.67, 15.47], [0.46, 0.72, 15.59], [2.6, 8.11, 15.61], [2.4, 3.19, 17.01], [4.87, 2.21, 17.03], [6.03, 4.63, 17.15], [6.08, 7.2, 17.79], [-0.09, 6.08, 17.88], [3.45, 5.12, 17.91], [7.28, 2.52, 18.11], [2.61, 0.33, 19.27], [3.59, 2.77, 19.32], [6.09, 3.76, 19.74], [1.4, 3.68, 20.47], [4.57, 0.6, 20.48], [8.08, 0.53, 21.21], [2.38, 1.51, 21.63], [3.36, 3.96, 21.68], [6.89, 1.77, 22.85], [2.19, 7.55, 23.04], [5.73, 6.58, 23.07], [7.77, 5.47, 23.16], [7.82, 8.04, 23.8], [1.1, 2.08, 23.93], [3.57, 1.1, 23.94], [3.04, 4.55, 25.34], [5.51, 3.57, 25.36], [6.66, 5.99, 25.49], [7.04, 0.18, 26.13], [0.54, 7.45, 26.22], [4.09, 6.48, 26.25], [7.92, 3.88, 26.44], [3.36, 1.7, 27.7], [4.27, 4.14, 27.68], [6.74, 5.18, 28.04], [2.02, 4.96, 28.77], [5.39, 2.11, 29.05], [0.72, 1.86, 29.42], [3.15, 2.95, 30.07], [3.95, 5.5, 29.92], [7.27, 3.19, 30.68], [2.87, 0.37, 31.44], [0.64, 1.42, 31.96], [1.79, 3.65, 32.17], [4.99, 3.62, 32.09], [6.36, 0.54, 32.41], [0.47, 6.41, 32.61], [0.89, 0.85, 43.7], [7.67, 2.25, 41.79], [0.88, 0.85, 39.86], [7.67, 2.24, 37.93], [0.92, 0.85, 36.03], [7.73, 2.28, 34.15], [3.62, 0.85, 43.7], [2.2, 2.25, 41.79], [3.62, 0.85, 39.86], [2.21, 2.26, 37.93], [3.63, 0.84, 35.96], [2.29, 2.25, 34.08], [6.35, 0.85, 43.7], [4.93, 2.25, 41.79], [6.35, 0.85, 39.86], [4.93, 2.23, 37.95], [6.35, 0.82, 36.01], [5.03, 2.11, 33.92], [0.67, 6.44, 43.7], [7.45, 7.83, 41.79], [0.67, 6.44, 39.86], [7.45, 7.83, 37.94], [0.68, 6.5, 35.96], [7.45, 7.86, 34.06], [3.4, 6.44, 43.7], [1.98, 7.83, 41.79], [3.4, 6.44, 39.86], [1.98, 7.84, 37.94], [3.39, 6.46, 35.98], [2.0, 7.96, 33.8], [6.14, 6.44, 43.7], [4.71, 7.83, 41.79], [6.13, 6.44, 39.86], [4.71, 7.83, 37.93], [6.1, 6.41, 36.02], [4.66, 7.69, 34.0], [0.78, 3.65, 43.7], [7.56, 5.04, 41.79], [0.77, 3.65, 39.86], [7.56, 5.05, 37.92], [0.8, 3.67, 36.04], [7.47, 4.98, 34.1], [3.51, 3.65, 43.7], [2.09, 5.04, 41.79], [3.51, 3.65, 39.86], [2.09, 5.06, 37.93], [3.54, 3.65, 35.99], [2.11, 5.16, 34.03], [6.24, 3.65, 43.7], [4.82, 5.04, 41.79], [6.24, 3.65, 39.86], [4.81, 5.04, 37.95], [6.22, 3.62, 36.03], [4.79, 5.03, 34.0]], "relaxed_positions_A": [[4.67, 4.09, 6.7], [6.63, 2.85, 6.74], [1.27, 1.84, 8.78], [4.17, 0.46, 8.62], [5.07, 2.66, 8.74], [2.61, 3.65, 9.46], [7.26, 2.11, 10.02], [1.62, 7.34, 10.95], [2.87, 1.46, 10.94], [5.16, 2.91, 11.29], [0.77, 2.37, 12.22], [3.61, 7.69, 12.09], [7.1, 7.56, 12.87], [1.73, 0.14, 13.28], [2.81, 2.48, 13.41], [6.26, 0.4, 14.51], [1.56, 6.19, 14.7], [5.1, 5.22, 14.73], [7.13, 4.11, 14.82], [7.18, 6.67, 15.47], [0.46, 0.72, 15.59], [2.6, 8.11, 15.61], [2.4, 3.19, 17.01], [4.87, 2.21, 17.03], [6.03, 4.63, 17.15], [6.08, 7.2, 17.79], [-0.09, 6.08, 17.88], [3.45, 5.12, 17.91], [7.28, 2.52, 18.11], [2.61, 0.33, 19.27], [3.59, 2.77, 19.32], [6.09, 3.76, 19.74], [1.4, 3.68, 20.47], [4.57, 0.6, 20.48], [8.08, 0.53, 21.21], [2.38, 1.51, 21.63], [3.36, 3.96, 21.68], [6.89, 1.77, 22.85], [2.19, 7.55, 23.04], [5.73, 6.58, 23.07], [7.77, 5.47, 23.16], [7.82, 8.04, 23.8], [1.1, 2.08, 23.93], [3.57, 1.1, 23.94], [3.04, 4.55, 25.34], [5.51, 3.57, 25.36], [6.66, 5.99, 25.49], [7.04, 0.18, 26.13], [0.54, 7.45, 26.22], [4.09, 6.48, 26.25], [7.92, 3.88, 26.44], [3.33, 1.7, 27.72], [4.26, 4.14, 27.67], [6.74, 5.2, 28.04], [2.02, 4.97, 28.79], [5.37, 2.08, 29.0], [0.72, 1.87, 29.36], [3.15, 2.96, 30.09], [3.98, 5.5, 29.91], [7.27, 3.17, 30.65], [2.86, 0.36, 31.41], [0.64, 1.46, 31.91], [1.76, 3.7, 32.14], [4.97, 3.63, 32.09], [6.37, 0.54, 32.41], [0.49, 6.4, 32.62], [0.89, 0.85, 43.73], [7.67, 2.25, 41.82], [0.89, 0.85, 39.89], [7.66, 2.25, 37.96], [0.93, 0.86, 36.06], [7.72, 2.27, 34.14], [3.62, 0.85, 43.73], [2.2, 2.25, 41.82], [3.62, 0.85, 39.89], [2.21, 2.26, 37.96], [3.63, 0.85, 35.97], [2.26, 2.25, 34.06], [6.36, 0.85, 43.73], [4.93, 2.25, 41.82], [6.36, 0.85, 39.89], [4.93, 2.23, 37.97], [6.36, 0.81, 36.03], [5.01, 2.07, 33.89], [0.67, 6.44, 43.73], [7.45, 7.84, 41.82], [0.67, 6.44, 39.89], [7.46, 7.83, 37.97], [0.68, 6.51, 35.99], [7.48, 7.86, 34.08], [3.4, 6.44, 43.73], [1.98, 7.84, 41.82], [3.4, 6.44, 39.89], [1.99, 7.85, 37.97], [3.4, 6.45, 36.03], [2.03, 7.97, 33.78], [6.14, 6.44, 43.73], [4.71, 7.84, 41.82], [6.14, 6.44, 39.89], [4.71, 7.83, 37.96], [6.12, 6.4, 36.05], [4.69, 7.68, 34.06], [0.78, 3.65, 43.73], [7.56, 5.04, 41.82], [0.78, 3.65, 39.89], [7.56, 5.05, 37.95], [0.78, 3.66, 36.05], [7.47, 4.98, 34.12], [3.51, 3.65, 43.73], [2.09, 5.04, 41.82], [3.51, 3.65, 39.89], [2.08, 5.06, 37.95], [3.53, 3.64, 36.0], [2.08, 5.14, 34.07], [6.25, 3.65, 43.73], [4.82, 5.04, 41.82], [6.25, 3.65, 39.89], [4.81, 5.03, 37.99], [6.22, 3.62, 36.03], [4.78, 5.03, 34.0]], "largest_force_eV_per_A": 0.032}, "notes_on_the_results": {"known_limit": "An outer plane is only partly filled on Nb₂Se₉(001) (which keeps Se₂ of a plane of Se₄). Such a face's bare levels may be far from a real surface's, and so may the line-up where the crystals hardly bond. The crystals have begun to react or mix, which the values include, where atoms have lost at least half of their shortest bonds to their own crystal and are bonded to the other: 2 Se of Nb₂Se₉ (from Se to Pd) and 1 Se of Nb₂Se₉ (from Nb to Pd). Against measurements of liquid metals on crystals with a gap, this method's works of separation did worse than predicting no change. They are those of ideal, clean faces, and can be many times the measured ones, above all on diamond, SiC and nitrides.", "warnings": ["Alone, the slab of Nb₂Se₉ has states deep in its gap, as a face that isn't fully reconstructed does. Its bare levels, the dipole and the work may therefore be far from a real surface's.", "The interface has rearranged, moving an atom of Se in Nb₂Se₉ by 3.2 Å. The work includes that, and another search could end elsewhere."]}, "run_times": ["structure search with the learned potential PET-MAD and D3 (120 atoms): 188 s on 16 vCPUs (Intel Xeon).", "r²SCAN+rVV10 potentials and edges of a bulk crystal in our DFT code (22 atoms): 24 s on 16 vCPUs (AMD EPYC).", "HSE06 band edges of a bulk crystal in our DFT code (22 atoms): 25 s on 60 vCPUs (AMD EPYC).", "r²SCAN+rVV10 relaxation of a slab in our DFT code, 3 runs (54 to 120 atoms): 30 to 313 s each on 16 vCPUs (AMD EPYC).", "r²SCAN+rVV10 single point of a slab in our DFT code, 3 runs (54 to 120 atoms): 119 to 622 s each on 16 vCPUs (AMD EPYC, Intel Xeon)."]}